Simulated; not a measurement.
{"property": "local vibrational modes of a defect", "host": "monoclinic HfO₂", "formula": "HfO2", "defect": "C on a site of O paired with Ta on a site of Hf", "symbol": "C_O–Ta_Hf", "charge": "+2", "space_group_of_the_host": "P2_1/c", "series": ["Local modes of C on a site of O paired with another defect, in monoclinic HfO₂", "Local modes of C_O–Ta_Hf in monoclinic HfO₂, by charge", "Local modes of C_O–Ta_Hf(+2) across hosts"], "method": "Every value is calculated by DFT, and not measured, in the plane-wave PAW program VASP 6.6.1, and is in the meta-GGA r²SCAN unless it's under another method's name. The cell has 96 sites, on the lattice of r²SCAN in our DFT code, with one mean-value k-point, a cutoff of 500 eV and the PAW files C_GW_new, Hf_sv_GW, O_GW_new and Ta_sv_GW. Its charge has a uniform background, and its forces no correction for that. Each run began with a rough one in PBEsol, from neutral atoms, whose mismatch in charge can set off a BRMIX warning there. The form and spin that it starts from were the lowest at this charge in HSE06, in a search of many sites, shapes and spins in our DFT code, on an earlier build, in which this charge is stable for some Fermi levels. That leaves out states whose carrier spreads into the host's bands. Such a search misses a lower form in about 4% of cases. r²SCAN relaxed that start, and moved the light atom (C#1) by ±0.02 Å along three axes. The other force constants began as the perfect supercell's in r²SCAN, with guessed springs for new bonds. Those that a local mode needs were then calculated, by further moves along it, until at least 95% of it lay along calculated moves. That analysis is by our own code. To compare methods, the screened hybrid HSE06 and the GGAs PBEsol and RPBE were each set to relax the defect in that cell, and to move it there along the highest of those modes, up to three (only the highest of a degenerate set), allowing for a small change in their shape. All keep that one lattice. Each method's own would change its values. There is no dispersion term, spin–orbit coupling, temperature or zero-point expansion of the lattice.", "lab_check": "For modes of heavier atoms, r²SCAN passed a check against 45 measured lines in semiconductors, with none in an oxide. It found no mode for one. Its harmonic values of the rest were 2.0% off on average and 9% at worst, and its changes between defects in one host were 8% off, with the right sign in 269 of the 270 that were over 3%. HSE06 was about 2% off, and PBEsol and RPBE 3 to 4% too low. Over both H and heavier atoms, 45 isotope shifts were 4.6% off. Most of the measured lines were read in abstracts, reviews and tables, and no mode in a gap of the host's bands was among them.", "known_error": "In 95 defects in oxides, nitrides and other crystals with wide gaps, a cell of about twice this size changed local modes by 0.5% on average and 2.6% at most, but for one that relaxed otherwise. A 2×2×2 k-mesh changed those of about 120 defects by 0.2% on average and 3% at most. Harder PAW files at 950 eV changed 115 defects' modes by 0.5% on average and 7% at most. Moving every atom changed three defects' by at most 0.2%. A mode near a band's edge can count as local in one cell and not in another, and one can be missed if it's weakly localised, above all in a gap, or if it lies mostly on a displaced neighbour. Under 1,000 cm⁻¹ HSE06's values, which come from its forces, are now and then rough. ", "definitions": "A local mode here lies outside the perfect crystal's phonon bands (over 1% above their top, or in a gap and 2.5% clear of them), and has at least 30% of its kinetic energy on the light atoms and their neighbours. The defect's other atoms may have modes of their own, which are given apart, and only where they were calculated and lie over 2% above the bands. The point group is that of the atoms within about 3 Å of the defect, to 0.05 Å. Modes that it makes degenerate are given as one, at their mean, since the cell's shape and its k-points can split them, and can lower the point group too. Wavenumbers are harmonic unless they're called anharmonic, and are for each element's commonest isotope. Whether a mode shows in infrared absorption or Raman scattering isn't calculated. A light atom's force constants and own wavenumbers are with every other atom held, along its three principal axes, and aren't lines of a spectrum. Its quartiles are those of the wavenumbers among which its kinetic energy along that axis is shared once all atoms move. Inside the host's bands these are rough, since they rest mostly on the perfect crystal's force constants, and are no sharp lines. A small v is a vacancy.", "notes": ["In the search this charge was stable over less than 0.15 eV of Fermi levels in HSE06, so it may not occur in equilibrium."], "structure_in_r²SCAN": {"shape": "One Ta lies on a 7-fold site of Hf, with 6 O at 1.99 to 2.21 Å and 1 C at 2.05 Å. One C lies 0.87 Å from a 3-fold site of O, with 1 O at 1.45 Å, 1 Ta at 2.05 Å and 1 Hf at 2.27 Å. Those two atoms are 2.05 Å apart.", "point_group": "C1", "atoms_Å": {"C#1": "0.000 0.000 0.000", "O#2": "-0.147 -0.493 1.354", "Ta#3": "-1.262 -1.610 -0.189", "Hf#4": "1.875 1.175 -0.509"}, "largest_force_left_eV/Å": 0.009}, "electrons_in_r²SCAN": {"net_spin_μB": 1, "moments_in_the_atoms'_spheres_μB": {"C#1": 0.4, "O#2": 0.05, "Ta#3": 0.05}, "least_gap_within_one_spin_at_the_k_point_eV": 2.08, "energies_of_other_net_spins_above_it_unrelaxed_eV": {"3 μB": 2.78}}, "top_of_the_host's_phonon_bands_in_r²SCAN": "820 cm⁻¹, from the force constants of a perfect cell of 144 sites. Those lack the long-range field of the longest longitudinal optical waves, which may lie higher, or in a gap. Without that field a gap among the optical bands can also close, and a mode in it then isn't listed.", "local_modes": [{"r²SCAN_wavenumber_cm⁻¹": 917, "degeneracy": 1, "lies": "12% above the host's phonon bands", "motion": "It mainly stretches O#2–C#1.", "shares_of_its_kinetic_energy": {"C#1": 0.68, "O#2": 0.25}, "moves_for_a_longest_of_1": {"C#1": "0.44 0.63 -0.64", "O#2": "0.00 -0.14 0.51"}, "changes_of_bonds_with_those_moves": {"C#1–O#2": 1.38, "C#1–Ta#3": 0.73, "C#1–Hf#4": -0.85}, "isotopes_in_r²SCAN": [{"change": "¹³C in place of ¹²C at C#1", "wavenumber_cm⁻¹": 893, "shift_cm⁻¹": -23.7}, {"change": "¹⁸O in place of ¹⁶O at O#2", "wavenumber_cm⁻¹": 905, "shift_cm⁻¹": -12.3}], "by_method_cm⁻¹": {"r²SCAN": 917, "HSE06": 964, "PBEsol": 939, "RPBE": 915}, "methods'_range_as_%_of_their_mean": 5.3}], "light_atoms_in_r²SCAN": [{"atom": "C#1", "neighbours_Å": {"O#2": 1.449, "Ta#3": 2.055, "Hf#4": 2.27}, "principal_axes": [{"axis": "-0.60 -0.71 0.37", "force_constant_eV/Å²": 29.7, "own_wavenumber_cm⁻¹": 821, "quartiles_cm⁻¹": [750, 920, 920]}, {"axis": "0.46 0.08 0.88", "force_constant_eV/Å²": 16.7, "own_wavenumber_cm⁻¹": 615, "quartiles_cm⁻¹": [290, 690, 760]}, {"axis": "-0.65 0.70 0.28", "force_constant_eV/Å²": 6.8, "own_wavenumber_cm⁻¹": 392, "quartiles_cm⁻¹": [310, 390, 430]}]}], "bonds_by_method_Å": {"C#1–O#2": {"r²SCAN": 1.449, "HSE06": 1.43, "PBEsol": 1.43, "RPBE": 1.449}}, "host_crystal": {"primitive_cell_Å": ["5.1136 0.0000 -0.0068", "0.0000 5.1816 0.0000", "-0.8647 0.0000 5.2237"], "supercell_matrices": {"96 sites": [[0, 0, -2], [2, 0, 1], [-1, -2, 0]]}}, "run_times": ["r²SCAN relaxation, force constants and local modes, in VASP, in the small cell (96 atoms): 2,528 s on 32 vCPUs (AMD EPYC).", "HSE06 relaxation and displacements, in VASP, in the small cell (96 atoms): 5,985 s on 32 vCPUs (AMD EPYC).", "PBEsol relaxation and displacements, in VASP, in the small cell (96 atoms): 676 s on 32 vCPUs (AMD EPYC).", "RPBE relaxation and displacements, in VASP, in the small cell (96 atoms): 1,219 s on 32 vCPUs (AMD EPYC).", "r²SCAN single point at another spin, in VASP, in the small cell (96 atoms): 196 s on 32 vCPUs (Intel Xeon)."]}